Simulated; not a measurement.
{"formula": "Mg2MnNi3", "space_group": "P6_3/mmc", "property": "orbital make-up of the electronic states", "method": {"name": "r²SCAN, with Löwdin's projections of the states", "program": "our DFT code", "known_error": "In our tests on 61 crystals, our DFT code and VASP agreed within 0.05 eV on a centre and 1 point on a share nine times in ten, but another choice of orbitals often changes a share by 10 to 60% of itself, and typically moves a centre by 0.1 eV, or by 0.3 for an early metal's d and 0.7 for a metal's p."}, "notes": ["Our DFT code projects the states on free atoms' orbitals, made orthogonal by Löwdin's method, and our own script averages over energy, so counts and shares are approximate.", "A shell's centre is the mean energy of the middle 80% of its filled states, over all its element's atoms, and its marks are the means around their 10% and 90% points. Its count includes its share of the bonds, so a formally empty shell has one too.", "Energies are from the Fermi level, and states are counted down to −12 eV. A shell may have gaps between its marks, so its centre is a mean and needn't be a level. Weight in a distant band can pull a mark far out, and the centre too.", "Densities of states are of both spins, and are converged to about 5%, except beside narrow peaks and in dips. Those at the Fermi level are averaged over about 0.1 eV, so beside a steep edge they take in its tail.", "The rest of the states lies in shells that aren't named, such as most elements' outer s, or in no orbital, as between the atoms. Most metals' empty p shells aren't projected on, so their neighbours' counts and shares take in part of that weight.", "The remaining notes are on the crystal's structure and ground state.", "r²SCAN can give a metal moments that are too large, or that the real one lacks, and can choose the wrong order."], "values": {"filled_shells": {"Mn 3d": {"electrons_per_atom": 5.8, "centre_eV": -2.76, "lower_mark_eV": -4.1, "upper_mark_eV": -0.8}, "Ni 3d": {"electrons_per_atom": 9.0, "centre_eV": -1.84, "lower_mark_eV": -3.3, "upper_mark_eV": -0.6}}, "states_at_the_fermi_level_per_eV_per_atom": 0.44, "mean_states_per_eV_per_atom_in_ranges_from_the_fermi_level": {"−1.5 to 0 eV": 1.47, "−0.3 to 0 eV": 0.55, "0 to 0.3 eV": 0.42, "0 to 1.5 eV": 0.47}, "shares_at_the_fermi_level_percent": {"Ni 3d": 52, "Mn 3d": 12, "the rest": 35}, "states_at_the_fermi_level_per_eV_per_atom_of_its_element": {"Mn 3d": 0.33, "Ni 3d": 0.46}}, "structure": {"cell": {"a": 4.911, "c": 7.757}, "sites": [["Mg", "4f", "1/3", "2/3", 0.0673], ["Mn", "2a", 0, 0, 0], ["Ni", "6h", 0.8268, 0.6536, 0.25]], "relaxed_in": "r²SCAN", "starting_structure": "a guess, made by putting other elements into another crystal's structure, and relaxing or resizing it with learned potentials"}, "ground_state": {"method": "r²SCAN", "program": "our DFT code", "energy_above_hull_meV_per_atom": 0, "magnetic_order": "ferromagnetic"}, "notes_on_the_results": {"notes": ["Within 1.5 eV of the Fermi level the density of states, per eV and atom and averaged over about 0.1 eV, is highest (2.13) at −1.10 eV. Within 1.5 eV of the Fermi level it is lowest (0.32) at +0.55 eV."]}, "run_times": {"this_property": ["Our DFT code, r²SCAN single point with density of states (12 atoms, 320 k-points, 2,304-point k-mesh for the density of states, spin-polarised): 33 s on 16 vCPUs (AMD EPYC)."]}}